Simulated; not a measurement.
{"formula": "Ca3Zn3Al", "space_group": "Cmcm", "property": "Bader charges", "method": {"name": "r²SCAN, with Bader's analysis of the density", "program": "our DFT code", "known_error": "In our tests on over 100 crystals, our DFT code's and VASP's mean charges of an element differed by 0.01 e in the median, and by about 0.3 e at most, in perchlorates, where our DFT code's match a calculation with all the electrons."}, "notes": ["Sites are numbered by element in the order of the structure's list, and are given only where an element's atoms differ by 0.05 e or more.", "A Bader charge is not an oxidation state: in a salt it's usually smaller, and in an alloy it also counts how the atoms share the space.", "Our own script averages the atoms' charges, and gives any maximum of the density on a bond between two like atoms of a non-metal or metalloid to those atoms.", "Electrons between the atoms, as in an electride, count as an atom's unless the density has a maximum there."], "caution": "The crystal's structure or ground state is in some doubt; see the notes after the results.", "structure": {"cell": {"a": 4.396, "b": 10.877, "c": 13.914}, "sites": [["Ca", "4c", 0, 0.0128, 0.25], ["Ca", "8f", 0, 0.2766, 0.6048], ["Zn", "4c", 0, 0.314, 0.25], ["Zn", "8f", 0, 0.4359, 0.089], ["Al", "4a", 0, 0, 0]], "relaxed_in": "r²SCAN", "starting_structure": "a guess, made by putting other elements into another crystal's structure, and relaxing or resizing it with learned potentials"}, "values": {"mean_charges_e": {"Ca": 1.32, "Zn": -1.23, "Al": -0.25}, "charges_of_unlike_sites_e": {"Zn1": -1.34, "Zn2": -1.18}, "mean_basin_volumes_Å3": {"Ca": 16.1, "Zn": 30.3, "Al": 27.1}}, "ground_state": {"method": "r²SCAN", "program": "our DFT code", "energy_above_hull_meV_per_atom": 2, "magnetic_order": "none"}, "notes_on_the_results": {"notes": ["The remaining notes are on the crystal's structure and ground state.", "Learned potentials relaxed some other structures of this formula and put them higher, and DFT didn't calculate them, so one may still be lower."]}, "run_times": {"this_property": ["Our DFT code, r²SCAN single point with Bader charges (14 atoms, 288 k-points): 9 s on 16 vCPUs (AMD EPYC)."]}}